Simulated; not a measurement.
{"material": "amorphous Si₁₅Se₆₉.₇S₁₅.₃", "family": "chalcogenide glasses", "design": {"Ge": 0, "As": 0, "Sb": 0, "Si": 15, "Ga": 0, "chalcogens": {"Se": 82, "S": 18}}, "nominal_atomic_percent": {"Si": 15, "Se": 69.7, "S": 15.3}, "method": "One small cell of this glass, which a learned potential quenched from the melt. r²SCAN-D3 in the DFT code relaxed the atoms without spin, in a cell whose volume the potential had set, and HSE06 was run on the result. A gap lies between a cell's highest filled and lowest empty levels at Γ. The gap without tail states leaves about four orbitals per hundred atoms out of each band. The formation energy is from the elements' crystals, with no correction. The quench is many orders of magnitude faster than any real melt's, and the glass has no hydrogen or pores, so a deposited film may be denser or lighter. This composition may crystallise or unmix when it is really melted. In tests r²SCAN-D3 lowered the potential's resting cells by 20 to 75 meV/atom, so the potential's structures are approximate.", "check_against_measurements": "None of these values has been checked against measurements.", "atoms_in_the_cell": {"S": 12, "Se": 55, "Si": 12}, "shows_crystalline_order": false, "formation_energy_ev_per_atom": -0.153, "r2scan_gap_ev": 0.941, "r2scan_gap_without_tail_states_ev": 1.891, "hse06_gap_ev": 1.5, "hse06_gap_without_tail_states_ev": 2.548, "relaxation": {"converged": true, "steps": 51, "energy_change_ev": -3.851, "largest_force_left_ev_per_angstrom": 0.058}, "structure_from_the_learned_potential": {"cubic_cell_side_angstrom": 13.627, "positions_angstrom": {"S": [[6.311, 4.905, 3.446], [8.564, 0.91, 10.187], [8.652, 10.762, 5.571], [1.669, 10.371, 9.349], [7.261, 1.154, 13.614], [5.92, 13.246, 8.008], [0.594, 1.803, 2.753], [5.05, 1.172, 5.284], [9.443, 12.474, 12.947], [3.855, 9.783, 6.651], [2.897, 13.372, 10.401], [3.653, 13.446, 13.553]], "Se": [[12.602, 0.218, 5.468], [6.134, 7.659, 5.694], [10.101, 5.649, 12.499], [0.215, 10.119, 6.333], [11.255, 3.898, 5.836], [3.498, 9.11, 1.627], [6.189, 12.249, 11.227], [1.381, 4.941, 0.809], [0.001, 13.591, 12.609], [6.86, 6.694, 10.444], [12.226, 8.854, 3.687], [0.907, 2.843, 7.638], [12.168, 8.364, 9.2], [9.119, 3.584, 6.831], [8.862, 6.434, 0.69], [7.176, 9.43, 1.7], [5.005, 6.255, 2.259], [10.76, 2.353, 3.101], [12.263, 12.501, 2.036], [7.016, 9.885, 8.703], [10.265, 9.587, 2.584], [8.226, 6.335, 8.523], [7.656, 6.339, 4.442], [1.83, 5.997, 5.68], [2.339, 13.137, 6.962], [1.658, 10.504, 1.166], [1.426, 6.118, 9.292], [8.59, 4.191, 11.437], [12.48, 6.69, 2.806], [5.232, 2.36, 11.42], [10.033, 11.253, 9.14], [0.676, 2.207, 12.898], [12.058, 5.726, 7.151], [1.036, 6.973, 1.964], [5.48, 8.475, 9.814], [13.578, 4.985, 10.711], [8.541, 12.997, 2.843], [12.184, 12.176, 9.091], [9.568, 8.931, 6.237], [2.66, 4.086, 4.598], [1.717, 10.503, 12.442], [6.262, 3.337, 8.044], [4.311, 2.84, 9.292], [0.897, 2.841, 10.594], [0.97, 2.451, 4.964], [5.005, 4.996, 0.256], [10.792, 12.138, 5.46], [5.257, 10.623, 1.121], [10.62, 2.0, 0.752], [7.591, 8.189, 13.367], [9.988, 2.298, 11.182], [4.828, 11.142, 5.168], [3.003, 5.645, 12.874], [10.457, 9.377, 10.452], [8.609, 1.366, 6.18]], "Si": [[7.681, 8.202, 7.323], [2.145, 10.879, 7.306], [0.634, 5.07, 7.414], [13.307, 10.247, 8.552], [6.445, 1.378, 6.898], [2.09, 12.754, 12.268], [9.048, 0.315, 0.83], [4.534, 13.047, 6.387], [10.453, 11.799, 3.206], [4.557, 0.179, 11.646], [7.87, 13.564, 11.973], [12.422, 0.784, 3.273]]}}, "structure_relaxed_by_dft": {"cubic_cell_side_angstrom": 13.627, "positions_angstrom": {"S": [[5.814, 5.114, 3.449], [8.474, 1.359, 10.155], [8.744, 11.025, 6.578], [2.439, 9.944, 9.013], [7.365, 1.459, 13.577], [6.394, 13.402, 7.45], [0.99, 1.218, 2.853], [5.062, 1.172, 4.843], [9.485, 12.763, 12.708], [3.894, 9.771, 5.921], [2.687, 13.189, 10.769], [3.854, 0.089, 0.136]], "Se": [[13.187, 0.155, 5.707], [6.617, 8.006, 5.275], [10.417, 5.455, 12.943], [0.202, 10.278, 6.541], [11.011, 4.591, 5.506], [3.579, 9.084, 1.86], [6.176, 12.553, 11.139], [1.392, 5.567, 2.042], [0.149, 0.552, 13.282], [7.118, 5.956, 10.027], [10.794, 8.108, 4.114], [13.452, 2.872, 7.681], [12.677, 8.532, 9.772], [10.11, 2.743, 6.731], [8.303, 5.935, 0.166], [7.059, 9.655, 0.382], [5.411, 6.46, 1.64], [11.014, 1.668, 3.454], [12.202, 11.959, 2.422], [6.58, 9.161, 8.814], [9.374, 9.673, 3.007], [8.213, 5.832, 7.912], [7.59, 6.144, 4.136], [1.504, 5.308, 5.419], [2.771, 13.039, 7.086], [2.321, 11.094, 1.975], [1.425, 6.052, 9.045], [10.152, 4.515, 10.793], [11.737, 6.885, 2.376], [4.764, 2.532, 11.241], [11.087, 11.703, 9.404], [0.967, 2.739, 13.168], [11.858, 6.168, 7.03], [0.404, 7.632, 2.365], [5.303, 7.26, 9.411], [13.379, 5.077, 10.467], [8.304, 12.879, 2.599], [13.363, 12.242, 9.75], [9.76, 9.078, 7.123], [2.68, 3.298, 5.508], [1.303, 10.963, 13.472], [5.741, 3.428, 7.755], [3.923, 2.638, 9.039], [0.474, 2.903, 10.817], [0.387, 2.338, 5.206], [4.405, 5.01, 0.099], [10.305, 12.286, 5.691], [4.747, 9.303, 13.486], [10.695, 1.916, 1.14], [7.961, 8.055, 12.64], [10.44, 2.19, 10.825], [4.813, 11.313, 4.601], [2.226, 5.808, 13.442], [11.035, 9.904, 10.853], [8.225, 2.35, 5.303]], "Si": [[7.757, 7.978, 7.24], [2.387, 10.791, 7.034], [0.251, 5.065, 7.364], [0.319, 10.216, 8.831], [6.398, 1.678, 6.472], [2.063, 13.035, 12.821], [9.038, 0.382, 0.77], [4.798, 13.067, 6.059], [10.154, 11.758, 3.429], [4.445, 0.306, 11.709], [7.866, 0.262, 11.878], [12.855, 0.297, 3.396]]}}, "run_times": ["a learned potential's quench at 0.5 K/ps in LAMMPS, 4 melts to a run, 4 runs (399 to 400 atoms): 7,948 to 8,104 s each on 4 vCPUs (AMD EPYC).", "a learned potential's quench of 6 small cells in LAMMPS (79 atoms): 237 s on 4 vCPUs (AMD EPYC).", "r²SCAN-D3 relaxation, 6 runs (79 to 82 atoms): 292 to 588 s each on 16 vCPUs (AMD EPYC).", "r²SCAN-D3 single point, 6 runs (79 to 82 atoms): 9 to 22 s each on 16 vCPUs (AMD EPYC, Intel Xeon).", "HSE06 single point, 6 runs (79 to 82 atoms): 22 to 46 s each on 16 vCPUs (AMD EPYC)."]}